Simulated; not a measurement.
{"formula": "YNb3S6", "space_group": "P6_3/mcm", "property": "lattice thermal conductivity", "of": {"temperature_K": 300}, "method": {"name": "the phonons' Boltzmann equation with three-phonon, four-phonon and isotope scattering, and wave-like tunnelling between branches, on forces from r²SCAN", "program": "The DFT code, phono3py 4.13 and FourPhonon 1.3, with our own scripts for the force constants", "known_error": "In our test of r²SCAN near 300 K on 44 crystals that are bonded in three dimensions, it lay typically 13% above single crystals' measured values and 50% above polycrystals', and one in ten was off by a factor of 2."}, "notes": ["The conductivity is a mean over directions, for the perfect lattice as it is at 0 K, whether or not that survives to this temperature.", "The force constants were fitted to the forces in 50 randomly displaced supercells, with Born charges found by perturbation theory with r²SCAN.", "The strongest bonds set the cubic forces' share, which says little of a loosely held atom.", "The carriers' medians are weighted by the heat that each mode carries, and that of the free path needn't be the product of the other two. These medians follow whichever modes still carry the heat, so more scattering can raise them.", "The carriers' speed along a direction is only its part that way, and the figures that name no direction are of the mean.", "Branches are counted from the lowest at each wavevector.", "The phonons' mesh has 405 wavevectors, and a listed mode's share of the heat is that of all its equivalent wavevectors together. The modes nearest Γ also stand for the longer waves that the mesh misses, so their shares, and those of the lowest frequencies, depend on the mesh.", "Tunnelling between branches is in the conductivity, and is left out of the shares of the heat and of the medians.", "The grains' walls are taken to scatter every phonon. The values by axis within one grain include tunnelling.", "The crystal is taken as perfectly ordered, and any mixing of its elements on one kind of site, as in a solid solution, would usually lower the conductivity, and greatly if their masses differ widely.", "An element's sites are numbered in the order in which the structure lists them.", "Wavevectors q are in the reciprocal axes of the conventional cell."], "values": {"conductivity_W_per_m_K": 12, "conductivity_by_axis_W_per_m_K": {"a": 15, "b": 15, "c": 6.3}, "isotopically_pure_conductivity_W_per_m_K": 12, "conductivity_in_100_nm_grains_W_per_m_K": 6.4, "conductivity_by_axis_within_one_100_nm_grain_W_per_m_K": {"a": 8.0, "b": 8.0, "c": 3.3}, "frequency_below_which_heat_is_carried_in_100_nm_grains_cm-1": {"50%": 96, "90%": 179}, "percent_of_heat_by_the_lowest_three_branches_in_100_nm_grains": 34, "lattice_thermal_diffusivity_mm2_per_s": 6.6, "isochoric_heat_capacity_MJ_per_m3_K": 1.78, "heat_carriers": {"median_free_path_nm": 66, "median_speed_km_per_s": 3.3, "median_lifetime_ps": 19, "percent_of_heat_capacity_that_carries_half_the_heat": 1.4}, "heat_carriers_along_the_best_direction": {"median_speed_km_per_s": 2.5, "median_lifetime_ps": 18, "percent_of_heat_capacity_that_carries_half_the_heat": 0.97}, "heat_carriers_along_the_worst_direction": {"median_speed_km_per_s": 2.2, "median_lifetime_ps": 24, "percent_of_heat_capacity_that_carries_half_the_heat": 0.46}, "frequency_below_which_heat_is_carried_cm-1": {"50%": 75, "90%": 157}, "percent_of_heat_by_frequency_cm-1": {"0 to 40": 14, "40 to 60": 27, "60 to 80": 13, "80 to 100": 14, "100 to 120": 6, "120 to 140": 10, "140 to 160": 6, "160 to 180": 4, "180 to 200": 1, "over 200": 4}, "percent_of_heat_by_branch": {"1": 11, "2": 19, "3": 21, "4": 7, "5": 11, "6": 7, "7 to 60": 25}, "modes_that_carry_the_most_heat": [{"branch": 3, "at": "q = (1/9, 0, 0)", "equivalent_wavevectors": 6, "frequency_cm-1": 46, "speed_km_per_s": 6.0, "lifetime_ps": 100, "percent_of_heat": 9.9}, {"branch": 2, "at": "q = (1/9, 0, 0)", "equivalent_wavevectors": 6, "frequency_cm-1": 27, "speed_km_per_s": 3.7, "lifetime_ps": 140, "percent_of_heat": 5.0}, {"branch": 3, "at": "q = (1/9, 0, 1/5)", "equivalent_wavevectors": 12, "frequency_cm-1": 52, "speed_km_per_s": 5.6, "lifetime_ps": 32, "percent_of_heat": 4.2}, {"branch": 1, "at": "q = (1/9, 0, 1/5)", "equivalent_wavevectors": 12, "frequency_cm-1": 31, "speed_km_per_s": 3.3, "lifetime_ps": 54, "percent_of_heat": 2.5}, {"branch": 3, "at": "q = (0, 0, 1/5)", "equivalent_wavevectors": 2, "frequency_cm-1": 28, "speed_km_per_s": 5.6, "lifetime_ps": 140, "percent_of_heat": 2.4}, {"branch": 2, "at": "q = (1/9, 0, 1/5)", "equivalent_wavevectors": 12, "frequency_cm-1": 32, "speed_km_per_s": 3.6, "lifetime_ps": 42, "percent_of_heat": 2.3}, {"branch": 5, "at": "q = (1/9, 1/9, 1/5)", "equivalent_wavevectors": 12, "frequency_cm-1": 81, "speed_km_per_s": 5.2, "lifetime_ps": 22, "percent_of_heat": 1.9}, {"branch": 2, "at": "q = (1/9, 0, 2/5)", "equivalent_wavevectors": 12, "frequency_cm-1": 43, "speed_km_per_s": 3.3, "lifetime_ps": 52, "percent_of_heat": 1.8}], "heat_capacity_weighted_anharmonic_linewidth_percent_of_frequency": 0.46, "cubic_forces_at_classical_thermal_displacements_percent_of_harmonic": 14, "four_phonon_percent_of_heat_carrying_phonons_scattering": 3, "tunnelling_percent_of_conductivity": 1}, "structure": {"cell": {"a": 5.821, "c": 13.78}, "sites": [["Y", "2b", 0, 0, 0], ["Nb", "2a", 0, 0, 0.25], ["Nb", "4c", "1/3", "2/3", 0.25], ["S", "12k", 0.3374, 0, 0.136]], "relaxed_in": "r²SCAN", "starting_structure": "a guess, made by putting other elements into another crystal's structure, and relaxing or resizing it with learned potentials"}, "ground_state": {"method": "r²SCAN", "program": "dft", "energy_above_hull_meV_per_atom": 0, "magnetic_order": "none"}, "notes_on_the_results": {"notes": ["The conductivity would be 4% higher without four-phonon scattering, and unchanged in the relaxation-time approximation.", "Our own correction for the longest sound waves, which phono3py's mesh samples poorly, gives 13% of the conductivity.", "By the fitted force constants, the lowest optical mode at Γ is 55 cm⁻¹, moving the atoms mostly perpendicular to c, with 61% of its kinetic energy on Nb (38% on Nb2 and 23% on Nb1) and 39% on S; and the lowest mode of the waves that double the cell, at A, is 37 cm⁻¹, moving the atoms mostly perpendicular to c, with 54% of its kinetic energy on Nb (35% on Nb2 and 19% on Nb1), 36% on S and 10% on Y. Under 40 cm⁻¹ the fit can be off by tens of cm⁻¹, and can hide a weak instability. A mode can be low because its atoms are heavy, so these shares needn't show which atom is held most loosely.", "A separate calculation of its harmonic spectrum, by frozen waves, found no imaginary mode at its own wavevectors.", "The remaining notes are on the crystal's structure and ground state.", "At its size, the gap in r²SCAN is typically 20 to 40% too narrow, by our tests, and can be under half the real one."]}, "run_times": {"this_property": ["Drawing of randomly displaced supercells: 2 s on 4 vCPUs (AMD EPYC).", "r²SCAN single point, 54 runs: from 13 s (80 atoms, 3 k-points) to 46 s (100 atoms, 2×2×2 k-mesh) on 16 vCPUs, summing to 23 min.", "r²SCAN DFPT permittivity and Born charges with their ground state (20 atoms, 81 k-points, further k-points of its own for the field's response): 54 s on 16 vCPUs (AMD EPYC).", "phono3py and FourPhonon, phonon Boltzmann transport with three-phonon scattering and randomly sampled four-phonon processes, after a fit of force constants to given forces (20 atoms, 405 three-phonon q-points): 3.0 min on 16 vCPUs (Intel Xeon).", "Together these used 7.1 vCPU-hours."]}}